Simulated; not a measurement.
{"series": "Paramagnetic pairs with Zr on a site of La in hexagonal La₂O₃, at the charge -1", "what_changes": "its partner (a small v is a vacancy)", "about": "These values are gathered from the members' own records, and the series may have further members that aren't given here. A pair of members is compared in the methods that have both. The methods disagree on it if two put it in opposite orders, each by more than any stated margin, and it's otherwise too close to tell if one is within that margin. Signs are counted likewise. A percentage is null where the mean size is within the margin. Agreement between methods doesn't show that they're right.", "quantities": [{"quantity": "the principal hyperfine coupling of ¹³⁹La, for the shell and along the axis where it's largest in HSE06, in MHz", "methods_and_checks": ["These are calculated by DFT in VASP, in HSE06, a dielectric-dependent PBE0, r²SCAN and PBEsol, all at HSE06's static structure, with no spin–orbit coupling. Even in the hybrids, a small isotropic part can be off by tens of per cent or more for that reason, as each record's tests on radicals show. Each cell has one k-point. For the same spin density a coupling goes as 1/S. Against measured couplings, HSE06's median error in size was 7% for nuclei other than transition-metal guests' own, which passed our check, and 39% for those, which missed it: d³ and d⁵ ions were too small, and the d⁷ and d⁸ ions of Co, Ni and Cu too large."], "members": [{"member": "F_O, S = 1/2", "note": "on site 1 of O's 2 kinds (6 La at a mean 2.73 Å in the crystal); a small coupling of Zr is rough; its spin is spread widely", "HSE06": 47.9}, {"member": "H_i, S = 1/2", "note": "a small coupling of Zr is rough; the PAW file's error in its metal's a is large; never the lowest charge", "HSE06": 44.5, "DD-PBE0": 44.7, "r²SCAN": 42.6, "PBEsol": 45.7}, {"member": "Hf_La, S = 1/2", "note": "a small coupling of Zr is rough; the PAW file's error in its metal's a is large", "HSE06": 23.3, "DD-PBE0": 23.3, "r²SCAN": 19.6, "PBEsol": 26.4}]}, {"quantity": "the principal hyperfine coupling of ¹⁷O, for the shell and along the axis where it's largest in HSE06, in MHz", "methods_and_checks": ["These are calculated by DFT in VASP, in HSE06, a dielectric-dependent PBE0, r²SCAN and PBEsol, all at HSE06's static structure, with no spin–orbit coupling. Even in the hybrids, a small isotropic part can be off by tens of per cent or more for that reason, as each record's tests on radicals show. Each cell has one k-point. For the same spin density a coupling goes as 1/S. Against measured couplings, HSE06's median error in size was 7% for nuclei other than transition-metal guests' own, which passed our check, and 39% for those, which missed it: d³ and d⁵ ions were too small, and the d⁷ and d⁸ ions of Co, Ni and Cu too large."], "members": [{"member": "F_O, S = 1/2", "note": "on site 1 of O's 2 kinds (6 La at a mean 2.73 Å in the crystal); a small coupling of Zr is rough; its spin is spread widely", "HSE06": -9.72}, {"member": "H_i, S = 1/2", "note": "a small coupling of Zr is rough; the PAW file's error in its metal's a is large; never the lowest charge", "HSE06": -18.7, "DD-PBE0": -18.5, "r²SCAN": -21.6, "PBEsol": -13.8}, {"member": "Hf_La, S = 1/2", "note": "a small coupling of Zr is rough; the PAW file's error in its metal's a is large", "HSE06": -18.7, "DD-PBE0": -18.5, "r²SCAN": -19.6, "PBEsol": -16.7}]}]}